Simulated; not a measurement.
{"reaction": "Mo((CH3)3CN)2(N(CH3)2)2 + SiH4 → Mo((CH3)3CN)2(N(CH3)2)(SiH3) + HN(CH3)2", "what": "Silylation in the gas: the SiH3 of SiH4 takes the place of N(CH3)2 on Mo, and that leaves with its H.", "abbreviations": {"(CH3)3CN": "tert-butylimido, bound by N"}, "about": "One reaction of two uncharged molecules in the gas. The first is a precursor for atomic layer or chemical vapour deposition, a fragment of one or the product of its earlier exchanges, and the other a co-reactant, etchant, by-product or radical that it may meet. Such reactions run where doses overlap, and are only analogues of those on a surface. The reaction was listed by rule, so the same pair may react faster in another way, and its molecules may never have been made. Each is taken as a monomer, though some, such as BH3 and many of Al's, dimerise. Formulas show which atoms are joined, and no multiple bonds.", "method": {"program": "PySCF 2.15.1, in Gaussian basis sets with density fitting. Elements beyond Kr have scalar-relativistic core potentials, and lighter ones no relativity.", "search": "The learned potential OrbMol-v2 searched each molecule's shapes, conformers and spins. It sought the path from random guesses with the bonds half made, and by drawing the free molecules together, and followed each saddle down on both sides. Isomers of one complex are taken to interconvert freely.", "structures": "The lowest few forms of each molecule and the lowest path's saddles were relaxed in ωB97X-D3(BJ), in def2-TZVP with def2-SVP on C and H. So were that path's intermediates, and the reactants' complex and the deepest one where the potential binds them by over 34 kJ/mol, in one whole spin. That functional also gave the harmonic vibrations (by finite differences), the dipoles, the Mayer bond orders and the Hirshfeld charges, whose free atoms are spherical, spin-restricted Hartree–Fock ones.", "energies": "Single points on those structures in def2-TZVPD, with no counterpoise correction. ωB97M-V is the main method, and each molecule has the spin that is lowest in it. Open shells are unrestricted, and so is a singlet saddle, pair's complex or molecule with a partly filled d shell, where ωB97X-D3(BJ) finds that lower. Those states were tested for stability only in that functional, from which the others start. The d⁰ molecules of Cr, Ru and Os were tested too, unless a doubt says otherwise, but are taken as open shells only where all four functionals prefer that by 8 kJ/mol or more, since exact exchange favours it. Other singlet molecules are restricted and untested. r²SCAN has no exact exchange, and usually puts barriers too low. Spin–orbit coupling is left out, but for the levels of free O, OH and halogen atoms, which are from separate first-order PBE0 runs in our DFT code.", "thermal_terms": "Ideal gases at 1 bar, of rigid rotors with unscaled harmonic vibrations, each in one conformer. The entropy of modes under about 100 cm⁻¹ is damped by Grimme's formula. All the methods share these terms.", "rates": "Transition-state theory from the free reactants over each saddle, with Eckart's tunnelling. That is in series with their meeting, as hard spheres 5 Å across, and with the products' parting, by detailed balance with such a meeting (or for a single product, with its falling apart at kT/h). They're forward rates, in the limit of high pressure, with any complex in a steady state. An error of 10 kJ/mol changes one eightfold at 300 °C. The shared entropies' error can be tenfold too, and isn't in the spread."}, "known_errors": ["Against measurements on small molecules, ωB97M-V missed three of our five marks. Its reaction enthalpies are off by 7 kJ/mol on average (8%) in 27 cases with no transition metal, which passed, and by 20 (24%) in 14 with one, which missed. Its 16 rates of abstraction are off threefold on average, which passed. Its 12 other rates are off twentyfold, and their changes between like cases by 106%, which missed. The worst are its only two of transition metals: Ti(NMe2)4 with NH3 is ten million times too slow, for no known reason, and Fe(CO)4 with H2, which changes spin, 20,000 times too fast. Its 20 activation energies are off by 7 kJ/mol (42%), which missed. In that order CCSD(T), which lacks that Ti case, is off by 6%, 16%, elevenfold, eightfold and 21%. Four more cases have no calculated rate. Nearly all the rates are of silanes and germanes, and none is of Mo, W, Ru, Rh or Ir, nor of an exchange between centres, a silylation, an addition to an oxo or a transfer of O.", "In 47 random cases with a rate, most of them small, a separate search from other random starts gave one over ten times higher in 1 (2%), by 300,000 times, and over ten times lower in 2.", "DFT refines only the potential's lowest saddle for a stage, unless that fails. "], "molecules": {"Mo((CH3)3CN)2(N(CH3)2)2": {"spin": "singlet", "reacting_bonds": ["Mo–N 1.96 Å, order 0.81"], "charges_e": ["Mo +0.76"], "dipole_D": 0.44, "symmetry_number": 2}, "SiH4": {"spin": "singlet", "reacting_bonds": ["H–Si 1.48 Å, order 0.96"], "dipole_D": 0.0, "symmetry_number": 12}, "Mo((CH3)3CN)2(N(CH3)2)(SiH3)": {"spin": "singlet", "reacting_bonds": ["Mo–Si 2.52 Å, order 0.92"], "charges_e": ["Mo +0.61"], "dipole_D": 2.65, "symmetry_number": 1}, "HN(CH3)2": {"spin": "singlet", "reacting_bonds": ["H–N 1.01 Å, order 0.98"], "dipole_D": 1.07, "symmetry_number": 1}}, "reaction_enthalpy_at_298_K_kJ_mol": {"ωB97M-V": 23.0, "PW6B95-D3(BJ)": 23.9, "PBE0-D3(BJ)": 21.5, "r²SCAN-D4": 35.7, "range": "14.2 kJ/mol, 55% of their mean size", "signs": "agree"}, "of_which_zero_point_kJ_mol": 13.1, "reaction_entropy_at_298_K_J_mol_K": 29.7, "ωB97M-V_reaction_free_energy_at_1_bar_kJ_mol": {"100 °C": 11.4, "200 °C": 7.8, "300 °C": 4.0, "400 °C": 0.3}, "paths": [{"whole_spin": "singlet", "tries": 248, "path": "The lowest found. A lower one may exist.", "stages": [{"saddle_between": "the reactants' complex and the products' complex, by descents in DFT", "imaginary_mode_cm-1": "102i", "enthalpy_over_the_free_reactants_at_298_K_kJ_mol": {"ωB97M-V": 124.5, "PW6B95-D3(BJ)": 120.8, "PBE0-D3(BJ)": 107.2, "r²SCAN-D4": 117.1, "range": "17.3 kJ/mol, 15% of their mean size", "signs": "agree"}, "of_which_zero_point_kJ_mol": 6.4, "entropy_at_298_K_J_mol_K": -162.5, "parting": ["Mo–N 2.11 Å, order 0.60", "H–Si 2.08 Å, order 0.54"], "forming": ["Mo–Si 3.82 Å, order 0.18", "H–N 1.14 Å, order 0.58"], "charge_on_the_first_reactants_atoms_e": 0.44, "structure_Å": "Mo 0.00 0.00 0.00; C 0.04 3.66 -0.30; H 0.28 4.68 -0.64; H 0.81 3.35 0.42; H -0.93 3.68 0.21; C 0.01 2.69 -1.49; C -1.06 3.12 -2.50; H -1.12 2.40 -3.34; H -2.05 3.16 -2.02; H -0.84 4.12 -2.91; C 1.38 2.61 -2.17; H 1.35 1.92 -3.02; H 1.69 3.61 -2.54; H 2.14 2.26 -1.45; N -0.35 1.37 -0.99; C 2.25 0.02 3.17; H 1.41 0.64 3.52; H 1.96 -1.04 3.22; H 3.11 0.18 3.83; C 2.61 0.40 1.72; C 3.05 1.87 1.64; H 3.95 2.03 2.25; H 3.27 2.16 0.60; H 2.25 2.53 2.03; C 3.72 -0.52 1.19; H 4.00 -0.24 0.16; H 4.62 -0.45 1.83; H 3.37 -1.57 1.19; N 1.45 0.19 0.90; C -0.78 -1.86 -2.20; H -1.63 -2.07 -1.53; H -1.04 -1.03 -2.87; H -0.60 -2.77 -2.80; N 0.40 -1.54 -1.39; C 1.63 -1.43 -2.17; H 1.77 -2.33 -2.80; H 1.62 -0.54 -2.82; H 2.48 -1.36 -1.48; C -2.83 0.32 0.96; H -2.88 0.85 0.00; H -3.62 -0.45 0.97; H -3.04 1.03 1.77; N -1.53 -0.31 1.13; C -1.41 -1.01 2.40; H -0.41 -1.45 2.51; H -2.14 -1.84 2.44; H -1.60 -0.33 3.25; Si 0.63 -3.62 1.04; H 1.40 -4.90 0.80; H 1.31 -3.12 2.30; H -0.66 -4.17 1.63; H 0.52 -2.36 -0.61"}], "lowest_complexes_found": [{"what": "the products' complex", "enthalpy_over_the_free_reactants_at_298_K_kJ_mol": {"ωB97M-V": -11.6, "PW6B95-D3(BJ)": -10.4, "PBE0-D3(BJ)": -13.2, "r²SCAN-D4": 2.5, "range": "15.7 kJ/mol, 167% of their mean size", "signs": "differ"}, "entropy_at_298_K_J_mol_K": -177.5, "parting": ["Mo–N 2.39 Å, order 0.34", "H–Si 2.78 Å, order 0.00"], "forming": ["Mo–Si 2.54 Å, order 0.90", "H–N 1.01 Å, order 0.94"], "charge_on_the_first_reactants_atoms_e": 0.08}]}], "rates": {"°C": [100, 200, 300, 400], "log10_rate_constant_cm3_per_molecule_and_s": {"ωB97M-V": [-32.3, -28.4, -25.8, -23.9], "PW6B95-D3(BJ)": [-31.8, -28.0, -25.5, -23.7], "PBE0-D3(BJ)": [-29.9, -26.5, -24.2, -22.6], "r²SCAN-D4": [-31.3, -27.6, -25.1, -23.4], "range": [2.4, 1.9, 1.6, 1.3]}, "ωB97M-V_log10_chance_per_collision": [-22.9, -19.1, -16.5, -14.7], "ωB97M-V_limited_at_300_°C_by": "a saddle", "ωB97M-V_tunnelling_factor_at_the_highest_saddle": [1.0, 1.0, 1.0, 1.0]}, "run_times": ["search over shapes, conformers and spins, with the learned potential OrbMol-v2, 2 runs (42 to 47 atoms): 202 to 395 s each on 16 vCPUs (AMD EPYC).", "ωB97X-D3(BJ) relaxations and vibrations, and single points in four functionals, in PySCF, 2 runs (42 to 47 atoms): 6,169 to 9,578 s each on 32 vCPUs (AMD EPYC, Intel Xeon).", "search over shapes, conformers and spins, with the learned potential OrbMol-v2, 2 runs (5 to 10 atoms): 13 to 25 s each on 4 vCPUs (AMD EPYC, Intel Xeon).", "ωB97X-D3(BJ) relaxations and vibrations, and single points in four functionals, in PySCF, 2 runs (5 to 10 atoms): 24 to 95 s each on 4 vCPUs (AMD EPYC).", "search for a reaction's path, with the learned potential OrbMol-v2 (52 atoms): 3,977 s on 16 vCPUs (AMD EPYC).", "ωB97X-D3(BJ) saddle search and vibrations, and single points in four functionals, in PySCF (52 atoms): 31,423 s on 32 vCPUs (AMD EPYC).", "ωB97X-D3(BJ) relaxation of a complex, its vibrations, and single points in four functionals, in PySCF (52 atoms): 10,917 s on 32 vCPUs (AMD EPYC).", "search for a reaction's path, with the learned potential OrbMol-v2 (52 atoms): 3,406 s on 32 vCPUs (AMD EPYC)."]}